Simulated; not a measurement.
{"series": "Wet etching by OH⁻, with 6 further water molecules: Si(OH)₃ bound to SiH₃ through a bridge", "what_changes": "the bridge", "about": "These values are gathered from the members' own records, and the series may have further members that aren't given here. A pair of members is compared in the methods that have both. The methods disagree on it if two put it in opposite orders, each by more than any stated margin, and it's otherwise too close to tell if one is within that margin. Signs are counted likewise. A percentage is null where the mean size is within the margin. Agreement between methods doesn't show that they're right.", "quantities": [{"quantity": "the free-energy barrier at 25 °C, in kJ/mol, as the largest rise from the separate reactants, their complex or an intermediate", "methods_and_checks": ["Each cluster is a free molecule, whose name gives the bond that breaks after a dash, or as atoms 1 and 2 of its SMILES, and one step's rate isn't a film's etch rate. The functionals' values are def2-TZVPD single points by PySCF 2.15.1, in SMD water unless another continuum is named, on B3LYP-D4's structures, which a learned potential proposed, and with B3LYP-D4's vibrations. Any CCSD(T) is Psi4 1.11's DLPNO, with MP2's correction to the basis limit and ωB97M-V's solvation. The separate reactants are the cluster alone, and the etchant with its waters, each at 1 mol/L but for water, which is pure. Every method's barrier is along the path whose top is the lowest found by ωB97M-V, though it may start from a minimum beside that path, and every method's highest free energy is on that same path, which needn't be the lowest by the other methods. These calculations missed their check against measurements. ωB97M-V's barriers are 13 kJ/mol (17%) off on average for molecules in water, and order 49 of 53 clearly different pairs rightly, but its differences are about as far off as the measured ones are large. Against films' etch rates it's 27 kJ/mol (30%) off for Si, Ge and their compounds, and 44 (54%) too low for metals' oxides. It orders only 24 of 35 clear pairs of films rightly, and wrongly makes nitride faster than silica in dilute HF, and Ge slower than Si in H₂O₂.", "Water's own path also runs in such a bath, so a barrier above water's doesn't mean that this etchant slows the step."], "members": [{"member": "Si(OH)₃–OSiH₃", "note": "Associative.", "ωB97M-V": 55.9, "PBE0-D3(BJ)": 60.1, "r²SCAN-D4": 56.2, "LC-ωPBE-D3(BJ)": 60.1, "ωB97M-V in C-PCM": 56.1}, {"member": "Si(OH)₃–NHSiH₃", "note": "Associative.", "ωB97M-V": 63.6, "PBE0-D3(BJ)": 65.3, "r²SCAN-D4": 62.1, "LC-ωPBE-D3(BJ)": 62.5, "ωB97M-V in C-PCM": 63.5}, {"member": "Si(OH)₃–CH₂SiH₃", "note": "Associative. Its record lists a doubt.", "ωB97M-V": 110.6, "PBE0-D3(BJ)": 116.5, "r²SCAN-D4": 114.0, "LC-ωPBE-D3(BJ)": 124.5, "ωB97M-V in C-PCM": 109.0}], "agreement": {"margin": 4.0, "all methods": {"on_each_member's_sign": {"agree": 3, "disagree": 0}, "on_each_pair's_order": {"agree": 2, "disagree": 0, "too_close_to_tell": 1}}, "PBE0-D3(BJ) against ωB97M-V": {"on_each_member's_sign": {"agree": 3, "disagree": 0}, "on_each_pair's_order": {"agree": 3, "disagree": 0}, "mean_difference": 3.93, "mean_absolute_difference_as_percent_of_the_mean_size": 5.1, "mean_absolute_difference_in_changes_between_members_as_percent_of_their_mean_size": 7.7}, "r²SCAN-D4 against ωB97M-V": {"on_each_member's_sign": {"agree": 3, "disagree": 0}, "on_each_pair's_order": {"agree": 3, "disagree": 0}, "mean_difference": 0.733, "mean_absolute_difference_as_percent_of_the_mean_size": 2.3, "mean_absolute_difference_in_changes_between_members_as_percent_of_their_mean_size": 9.0}, "LC-ωPBE-D3(BJ) against ωB97M-V": {"on_each_member's_sign": {"agree": 3, "disagree": 0}, "on_each_pair's_order": {"agree": 2, "disagree": 0, "too_close_to_tell": 1}, "mean_difference": 5.67, "mean_absolute_difference_as_percent_of_the_mean_size": 8.3, "mean_absolute_difference_in_changes_between_members_as_percent_of_their_mean_size": 27.4}, "ωB97M-V in C-PCM against ωB97M-V": {"on_each_member's_sign": {"agree": 3, "disagree": 0}, "on_each_pair's_order": {"agree": 3, "disagree": 0}, "mean_difference": -0.5, "mean_absolute_difference_as_percent_of_the_mean_size": 0.8, "mean_absolute_difference_in_changes_between_members_as_percent_of_their_mean_size": 3.3}}}, {"quantity": "the path's highest free energy above the separate reactants at 25 °C, in kJ/mol", "methods_and_checks": ["Each cluster is a free molecule, whose name gives the bond that breaks after a dash, or as atoms 1 and 2 of its SMILES, and one step's rate isn't a film's etch rate. The functionals' values are def2-TZVPD single points by PySCF 2.15.1, in SMD water unless another continuum is named, on B3LYP-D4's structures, which a learned potential proposed, and with B3LYP-D4's vibrations. Any CCSD(T) is Psi4 1.11's DLPNO, with MP2's correction to the basis limit and ωB97M-V's solvation. The separate reactants are the cluster alone, and the etchant with its waters, each at 1 mol/L but for water, which is pure. Every method's barrier is along the path whose top is the lowest found by ωB97M-V, though it may start from a minimum beside that path, and every method's highest free energy is on that same path, which needn't be the lowest by the other methods. These calculations missed their check against measurements. ωB97M-V's barriers are 13 kJ/mol (17%) off on average for molecules in water, and order 49 of 53 clearly different pairs rightly, but its differences are about as far off as the measured ones are large. Against films' etch rates it's 27 kJ/mol (30%) off for Si, Ge and their compounds, and 44 (54%) too low for metals' oxides. It orders only 24 of 35 clear pairs of films rightly, and wrongly makes nitride faster than silica in dilute HF, and Ge slower than Si in H₂O₂.", "Water's own path also runs in such a bath, so a barrier above water's doesn't mean that this etchant slows the step."], "members": [{"member": "Si(OH)₃–OSiH₃", "ωB97M-V": 43.0, "PBE0-D3(BJ)": 44.5, "r²SCAN-D4": 38.1, "LC-ωPBE-D3(BJ)": 52.9, "ωB97M-V in C-PCM": 37.7}, {"member": "Si(OH)₃–NHSiH₃", "ωB97M-V": 49.2, "PBE0-D3(BJ)": 46.8, "r²SCAN-D4": 40.8, "LC-ωPBE-D3(BJ)": 53.8, "ωB97M-V in C-PCM": 43.7}, {"member": "Si(OH)₃–CH₂SiH₃", "ωB97M-V": 99.1, "PBE0-D3(BJ)": 100.6, "r²SCAN-D4": 95.2, "LC-ωPBE-D3(BJ)": 118.8, "ωB97M-V in C-PCM": 91.1}], "agreement": {"margin": 4.0, "all methods": {"on_each_member's_sign": {"agree": 3, "disagree": 0}, "on_each_pair's_order": {"agree": 2, "disagree": 0, "too_close_to_tell": 1}}, "PBE0-D3(BJ) against ωB97M-V": {"on_each_member's_sign": {"agree": 3, "disagree": 0}, "on_each_pair's_order": {"agree": 2, "disagree": 0, "too_close_to_tell": 1}, "mean_difference": 0.2, "mean_absolute_difference_as_percent_of_the_mean_size": 2.8, "mean_absolute_difference_in_changes_between_members_as_percent_of_their_mean_size": 7.0}, "r²SCAN-D4 against ωB97M-V": {"on_each_member's_sign": {"agree": 3, "disagree": 0}, "on_each_pair's_order": {"agree": 2, "disagree": 0, "too_close_to_tell": 1}, "mean_difference": -5.73, "mean_absolute_difference_as_percent_of_the_mean_size": 9.0, "mean_absolute_difference_in_changes_between_members_as_percent_of_their_mean_size": 8.0}, "LC-ωPBE-D3(BJ) against ωB97M-V": {"on_each_member's_sign": {"agree": 3, "disagree": 0}, "on_each_pair's_order": {"agree": 2, "disagree": 0, "too_close_to_tell": 1}, "mean_difference": 11.4, "mean_absolute_difference_as_percent_of_the_mean_size": 17.9, "mean_absolute_difference_in_changes_between_members_as_percent_of_their_mean_size": 26.9}, "ωB97M-V in C-PCM against ωB97M-V": {"on_each_member's_sign": {"agree": 3, "disagree": 0}, "on_each_pair's_order": {"agree": 3, "disagree": 0}, "mean_difference": -6.27, "mean_absolute_difference_as_percent_of_the_mean_size": 9.8, "mean_absolute_difference_in_changes_between_members_as_percent_of_their_mean_size": 4.8}}}]}